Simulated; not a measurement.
{"formula": "Fr2NaGaP2", "space_group": "Ibam", "property": "effective masses", "method": {"name": "r²SCAN+rVV10 without spin–orbit coupling or phonons, as the bare bands' conductivity masses, averaged over each edge's carriers at 300 K", "program": "The DFT code and BoltzTraP2 26.3.1", "known_error": "In our tests against HSE06 with spin–orbit coupling, r²SCAN's mean masses were 8% off for the electrons of 12 semiconductors and 13% off for the holes of nine, which were mostly too light."}, "notes": ["A carrier's mass is the harmonic mean over directions.", "The distance to the next band is the least at one k-point, among the states within 0.1 eV of the edge.", "Spin–orbit coupling on its heavy atoms can change the masses markedly.", "Coordinates of k are in the reciprocal axes of the conventional cell.", "The remaining notes are on the crystal's structure and ground state.", "Nearly all the compounds of Fr from which the hull is built are copies of like elements' compounds, so a missing competing phase is likelier than usual.", "The gap in r²SCAN+rVV10 is typically 20 to 30% too narrow, by our tests."], "caution": "Some of these results are doubtful; see the notes after them.", "values": {"electron_mass_mₑ": 0.24, "electron_masses_by_direction_mₑ": {"along c": 0.2, "along a": 0.24, "along b": 0.33}, "electron_density_of_states_mass_mₑ": 0.24, "effective_density_of_conduction_states_at_300_K_per_cm3": 2.9e+18, "conduction_bottom_at": "Γ", "distance_to_the_next_conduction_band_eV": 0.18, "hole_mass_mₑ": 1.4, "hole_masses_by_direction_mₑ": {"along a": 0.94, "along c": 1.2, "along b": 5.8}, "hole_density_of_states_mass_mₑ": 6.4, "effective_density_of_valence_states_at_300_K_per_cm3": 4e+20, "valence_top_at": "near k = (0.33, 0, 0.33)", "distance_to_the_next_valence_band_eV": 0.0}, "structure": {"cell": {"a": 6.722, "b": 16.491, "c": 6.466}, "sites": [["Fr", "8j", 0.2309, 0.1728, 0], ["Na", "4a", 0, 0, 0.25], ["Ga", "4b", 0.5, 0, 0.25], ["P", "8j", 0.1975, 0.422, 0]], "relaxed_in": "r²SCAN+rVV10", "starting_structure": "a guess, made by putting other elements into another crystal's structure, with its cell estimated from like compounds, by learned potentials and a fit to DFT's volumes"}, "ground_state": {"method": "r²SCAN+rVV10", "program": "dft", "energy_above_hull_meV_per_atom": 0, "magnetic_order": "none"}, "notes_on_the_results": {"notes": ["HSE06 puts the valence top near k = (0, 1, 0.12), so the holes' masses may differ from these."]}, "run_times": {"this_property": ["r²SCAN+rVV10 single point with band energies, 6 runs (12 atoms, 32 k-points): from 16 s (bands at 32 k-points) to 52 s (bands at 256 k-points) on 16 vCPUs (Intel Xeon), summing to 3.7 min.", "r²SCAN+rVV10 single point with band energies (12 atoms, 32 k-points, bands at 1 k-point): 37 s on 4 vCPUs (Intel Xeon).", "BoltzTraP2, band interpolation and Boltzmann transport (12 atoms, 6 bands, 709 irreducible k-points): 11 s on 4 vCPUs (AMD EPYC).", "Together these used 63 vCPU-minutes."]}}